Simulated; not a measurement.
{"film": "amorphous In–Al–Zn oxide (In:Al:Zn = 3:1:2)", "defect": "an oxygen vacancy", "series": "Oxygen vacancies in amorphous In–Al–Zn oxide (In:Al:Zn = 3:1:2), from site to site", "method": "Plane-wave PAW DFT in our DFT code, at the one k-point (¼, ¼, ¼) and at the film's own fixed lattice. r²SCAN found the structures, with the middle of a smooth cutoff at 330 eV in the searches and then at 540 eV. HSE06, DD-PBE0 and HISS are single points at those structures, at 510 eV. DD-PBE0 has 1/ε∞ = 0.274 of exact exchange, by the film's calculated ε∞, and HISS is a double range-separated hybrid. An even number of electrons was relaxed without spin, and then tested for a lower magnetic state in r²SCAN, but in the hybrids only at saddles with a narrow gap. \"HSE06, relaxed\" is no single point, but has each structure converged again in HSE06. At each charge DFT relaxed starting structures about the site, and for a full shell that stayed there a learned potential proposed more. The lowest form at the site was taken, which needn't be the lowest in the cell. Where hops were searched, it then settled, step by step, into any lower minimum that it reaches with its electrons kept, either over less than 0.2 eV or, if that minimum is no hop away, by a way no higher than its lowest hop. Values are for the settled form unless they say otherwise. A vacancy lies at that O site of the perfect film which is left over when all O are matched to those by the least movement, so it can move while trapped electrons stay on some of the same metals. An ionised one often settles at another site, and its main level then includes that move. Annealing, which wasn't done, would let an ionised one find lower sites and the glass close up further about it, and so raise its levels. Where no other start held two electrons, some moved metals or an O by 1 to 3 Å to make room for them, and how fast such a form arises is unknown. A hop moves an O or H by over 1.5 Å to another site, or changes what an H is bonded to. It keeps any trapped electrons at every minimum and saddle on its way, and in r²SCAN has a barrier back of at least 0.15 eV. Its barrier is r²SCAN's highest saddle over the start, with no zero-point energy or correction for images. Where it has several, those within 0.1 eV of that one were tested too, and some lower ones, as where its prefactor is large. Its rate adds the waiting time over any of them that lengthens the wait by a quarter or more in some method. An untested one may still be the slowest. A rate is along that one way, and counts no time in any minimum but the start. A hop's end may fall further. A single hop may be undone, so these aren't the activation energies of diffusion. Climbing-image nudged elastic bands (NEBs) ran towards the likeliest neighbouring minima. A saddle was sought at each hump, and any that converged was relaxed down both sides, until saddles, or NEBs with no hump, joined the two ends, or a few rounds had run. The lowest hops found are given, with each sort of end in turn. Rates are from harmonic transition-state theory with quantum modes and no thermal expansion, times Skodje and Truhlar's tunnelling factor for a parabolic barrier. A prefactor is one saddle's rate divided by exp(−barrier/kT), so it includes the zero-point energy, which the barrier leaves out. Every method's rate has r²SCAN's prefactor, in which any other mode within 15 cm⁻¹ of zero counts as 15. The modes are the whole cell's, at the lower cutoff. Structures and charges are r²SCAN's. A metal counts as bonded to O and to H within 2.65 and 2.45 Å for In, 2.35 and 2.2 Å for Al and 2.5 and 2.25 Å for Zn. A bond to O is broken or made if it passes that by 0.15 Å on both sides. Coordinates are in Å from the O, the vacant site, the H or the middle of two H.", "film's_making": "The film is modelled by 6 cubic and periodic cells of 154 atoms, with no surface and no hydrogen of their own. They're fully oxidised (In at +3, Al at +3, Zn at +2), so no cation dopes them, and they have no carriers. A learned potential cooled each from a melt, at 30 K/ps from 1,900 to 700 K, at no pressure. Its cations began mixed at random, and cells so small can't show whether they would separate. r²SCAN relaxed the cells to zero pressure, though a cube keeps a shear stress, mostly of 1 to 2 GPa, and aged them: it put a vacancy (neutral, and +2) or a proton at each O, or a hydride beside each metal atom, relaxed, undid that and relaxed again, and kept forms that were over 0.04 eV lower with no O–O or metal–metal bond. A wider search can still find lower ones. A sputtered or ALD film isn't made so, and its structure may differ.", "known_errors": "A random sample of defects was repeated, across some tens of amorphous oxides of In or Sn with various other cations. At the same structures, 55 r²SCAN barriers differed in VASP by 0.04 eV (root mean square; 5% of their mean). Against the RPA at the same structures, 227 barriers differed by 14% of their mean in r²SCAN, 8% in HSE06, 7% in DD-PBE0 and 18% in HISS (root mean squares). On average r²SCAN's were 7% lower, and HISS's 7% higher. The following tests are of the same methods in amorphous In–Ga–Zn oxides, and not in this film. At 34 sites r²SCAN's search was repeated with twice the effort and another seed. Of their 50 lowest barriers, 37 stayed within 0.05 eV. The rest moved by a median of 24%, and three several-fold, mostly as the defect began in another form. At the full cutoff and with opposite finite differences, 12 hops' r²SCAN prefactors moved by 0.08 of a decade (root mean square; 20%), but the harmonic approximation itself wasn't tested. Converged again in cells eight times as large, in r²SCAN at the lower cutoff, 61 barriers moved by 0.10 eV (root mean square; 12% of their mean), and most where the defect rearranges the film widely. Nine more had saddles whose filled level lay over r²SCAN's conduction edge or within 0.3 eV of it, and at least four of those ionised. Even with their electrons kept at the defect, the nine fell by 25% on average (17% in HSE06 at those structures), and two by over 75%. ", "lab_check": "Nothing that this method gives for defects in this film has been checked against measurements. Against six measured amorphous oxides with Sn or Mg, HSE06's gaps were on average 31% too narrow, and HISS's and DD-PBE0's 12 and 15% off (root mean squares). What follows is of the same method in oxides of In, Ga and Zn alone. We found no measured barrier or rate that is known to be this defect's, so these values are unchecked. Models of films' anneals and transistors' drift that were built on like calculations have missed their tests against measurements.", "cell": {"atoms": "In33 Al11 Zn22 O88", "side_Å": 12.41, "film's_density_g/cm³": 5.88}, "site": "cell 6, site 123 (In3Zn), an O that was chosen at random, apart from its cell's others", "charges": [{"charge": "+2", "start": {"vacant_O_site_in_the_perfect_film": {"its_metals_(and_how_many_O_each_has)": "Zn at 1.96 Å (4 O), In at 2.09 Å (5 O), In at 2.28 Å (5 O), In at 2.30 Å (6 O)", "Bader_charge_e": -1.28, "electron's_potential_energy_over_the_mean_at_O_eV": -0.33}}, "search": "14 relaxations at neighbouring places, 33 NEBs and 38 saddles", "hops": [{"hop": "the vacancy moves", "saddles_on_the_way": 1, "film's_change": {"furthest_move": "O by 1.78 Å", "move_over_0.5_Å": "4 O, 2 Zn and 1 Al", "bonds_broken": "2 In–O, 1 Al–O and 2 Zn–O", "bonds_made": "1 In–O and 3 Zn–O"}, "saddle": {"its_unstable_mode_moves_most": "O", "moving_O's_metals": "Zn at 2.08 Å (4 O), In at 2.15 Å (5 O), In at 2.17 Å (5 O)", "atoms_within_3.5_Å_of_the_moving_O_xyz": "O 0.00 0.00 0.00; Zn 1.88 0.86 0.21; In 0.09 -2.10 0.42; In -1.01 1.58 1.11; Al -1.16 0.78 -1.97; O -0.86 2.18 -0.89; O 0.18 -1.66 2.49; O 0.41 0.92 -2.87; O 2.77 -0.20 1.67; O -0.49 -2.80 -1.57; O -2.67 0.54 1.87; O 1.59 2.90 0.55; O 2.14 -2.60 0.34; O -1.71 -0.72 -2.88; O -2.18 -2.58 0.60; In 1.35 -0.07 3.22", "imaginary_wavenumber_cm⁻¹": 104}, "end": {"metals_about_the_emptied_site": "InAlZn"}, "end_over_the_start_eV": {"r²SCAN": 0.03, "HSE06": -0.04, "DD-PBE0": -0.05, "HISS": -0.08, "HSE06, relaxed": -0.03}, "barrier_eV": {"r²SCAN": 0.48, "HSE06": 0.46, "DD-PBE0": 0.46, "HISS": 0.49, "HSE06, relaxed": 0.46}, "barrier's_range_across_methods": {"eV": 0.03, "percent_of_their_mean": 7}, "zero-point_change_eV": -0.02, "rates": {"100 °C": {"prefactor_THz": 8.1, "log10_of_the_rate_per_second": {"r²SCAN": 6.4, "HSE06": 6.7, "DD-PBE0": 6.7, "HISS": 6.3, "HSE06, relaxed": 6.7}, "range_in_decades": 0.4}, "250 °C": {"prefactor_THz": 7.4, "log10_of_the_rate_per_second": {"r²SCAN": 8.2, "HSE06": 8.4, "DD-PBE0": 8.4, "HISS": 8.1, "HSE06, relaxed": 8.4}, "range_in_decades": 0.3}, "400 °C": {"prefactor_THz": 7.1, "log10_of_the_rate_per_second": {"r²SCAN": 9.3, "HSE06": 9.4, "DD-PBE0": 9.4, "HISS": 9.2, "HSE06, relaxed": 9.4}, "range_in_decades": 0.2}}}, {"hop": "the vacancy moves", "saddles_on_the_way": 3, "at_the_highest": "a rearrangement on the way", "film's_change": {"furthest_move": "O by 1.97 Å", "move_over_0.5_Å": "11 O, 1 Al and 5 In", "bonds_broken": "7 In–O, 2 Al–O and 2 Zn–O", "bonds_made": "8 In–O and 1 Zn–O"}, "saddle": {"its_unstable_mode_moves_most": "O", "moving_O's_metals": "Zn at 1.96 Å (4 O), In at 2.14 Å (5 O), In at 2.21 Å (5 O)", "atoms_within_3.5_Å_of_the_moving_O_xyz": "O 0.00 0.00 0.00; Zn -0.66 1.02 -1.54; In 2.12 -0.29 -0.04; In -0.33 -2.15 -0.37; Al -2.24 -0.15 1.09; O -1.40 1.24 1.90; O -2.36 -1.43 -0.18; O 0.20 -1.67 -2.28; O 1.75 -2.38 0.17; O -0.51 2.89 -0.59; In 0.06 2.65 1.51; O 2.83 0.48 1.70; O 0.73 1.40 -2.94; O 2.88 1.42 -1.18; O -2.48 1.01 -2.21", "imaginary_wavenumber_cm⁻¹": 66}, "end": {"metals_about_the_emptied_site": "In2AlZn"}, "end_over_the_start_eV": {"r²SCAN": -0.21, "HSE06": -0.23, "DD-PBE0": -0.26, "HISS": -0.36, "HSE06, relaxed": -0.23}, "barrier_eV": {"r²SCAN": 0.68, "HSE06": 0.7, "DD-PBE0": 0.7, "HISS": 0.72, "HSE06, relaxed": 0.69}, "barrier's_range_across_methods": {"eV": 0.03, "percent_of_their_mean": 5}, "zero-point_change_eV": -0.01, "rates": {"100 °C": {"prefactor_THz": 7.3, "log10_of_the_rate_per_second": {"r²SCAN": 3.7, "HSE06": 3.4, "DD-PBE0": 3.5, "HISS": 3.2, "HSE06, relaxed": 3.5}, "range_in_decades": 0.5}, "250 °C": {"prefactor_THz": 7.6, "log10_of_the_rate_per_second": {"r²SCAN": 6.3, "HSE06": 6.1, "DD-PBE0": 6.2, "HISS": 6.0, "HSE06, relaxed": 6.2}, "range_in_decades": 0.3}, "400 °C": {"prefactor_THz": 7.8, "log10_of_the_rate_per_second": {"r²SCAN": 7.8, "HSE06": 7.6, "DD-PBE0": 7.7, "HISS": 7.5, "HSE06, relaxed": 7.7}, "range_in_decades": 0.3}}}, {"hop": "the vacancy moves", "saddles_on_the_way": 3, "at_the_highest": "a rearrangement on the way", "film's_change": {"furthest_move": "O by 1.88 Å", "move_over_0.5_Å": "7 O, 1 Al, 3 In and 2 Zn", "bonds_broken": "4 In–O, 1 Al–O and 3 Zn–O", "bonds_made": "7 In–O and 2 Zn–O"}, "saddle": {"its_unstable_mode_moves_most": "O", "moving_O's_metals": "In at 2.15 Å (5 O), In at 2.28 Å (6 O), In at 2.29 Å (5 O)", "atoms_within_3.5_Å_of_the_moving_O_xyz": "O 0.00 0.00 0.00; In 1.37 0.88 1.40; In -1.01 1.96 -0.59; In 0.20 -1.78 -1.44; In -1.10 -1.96 1.89; O 2.96 0.55 0.01; O -0.29 1.43 2.67; O -2.00 -1.95 -1.40; O -2.79 1.53 0.39; O -2.74 -0.83 1.51; O -2.44 0.61 -2.04; O 2.26 -1.76 -1.52; O -0.49 2.32 -2.56", "imaginary_wavenumber_cm⁻¹": 34}, "end": {"metals_about_the_emptied_site": "In3"}, "end_over_the_start_eV": {"r²SCAN": 0.42, "HSE06": 0.46, "DD-PBE0": 0.46, "HISS": 0.52, "HSE06, relaxed": 0.46}, "barrier_eV": {"r²SCAN": 0.75, "HSE06": 0.76, "DD-PBE0": 0.76, "HISS": 0.82}, "barrier's_range_across_methods": {"eV": 0.07, "percent_of_their_mean": 9}, "zero-point_change_eV": -0.04, "other_saddles_that_slow_it": [{"over_r²SCAN's_highest_eV": {"r²SCAN": -0.07, "HSE06": -0.06, "DD-PBE0": -0.07, "HISS": -0.1}, "imaginary_wavenumber_cm⁻¹": 66, "zero-point_change_eV": -0.01, "prefactor_THz": {"100 °C": 7.3, "250 °C": 7.6, "400 °C": 7.8}}], "rates": {"100 °C": {"prefactor_THz": 290.0, "log10_of_the_rate_per_second": {"r²SCAN": 3.6, "HSE06": 3.3, "DD-PBE0": 3.3, "HISS": 2.9}, "range_in_decades": 0.7}, "250 °C": {"prefactor_THz": 290.0, "log10_of_the_rate_per_second": {"r²SCAN": 6.3, "HSE06": 6.1, "DD-PBE0": 6.1, "HISS": 5.8}, "range_in_decades": 0.4}, "400 °C": {"prefactor_THz": 290.0, "log10_of_the_rate_per_second": {"r²SCAN": 7.8, "HSE06": 7.6, "DD-PBE0": 7.6, "HISS": 7.4}, "range_in_decades": 0.3}}, "notes": ["At the saddle, a run in relaxed HSE06 failed.", "Its rates count the other saddle given too, while the barrier and the prefactor beside them are those of r²SCAN's highest alone. A height over it is from single points at both saddles, as the search left them, with spin tested only at a narrow gap."]}]}, {"charge": "0", "start": {"vacant_O_site_in_the_perfect_film,_which_isn't_the_chosen_one": {"its_metals_(and_how_many_O_each_has)": "Al at 1.95 Å (5 O), In at 2.11 Å (5 O), In at 2.14 Å (6 O), In at 2.21 Å (6 O)", "Bader_charge_e": -1.41, "electron's_potential_energy_over_the_mean_at_O_eV": -0.26}, "trapped_electrons": {"of_the_highest_filled_level": "In with 4 O has 30% (and gains 0.90 e), In with 5 O has 6% (and gains 0.17 e)", "closest_of_those_metals": "In–In at 3.00 Å, against 3.46 in the perfect film"}}, "search": "23 relaxations at neighbouring places, 40 NEBs and 33 saddles", "ionising": "It can give electrons to the conduction band. In r²SCAN the lowest such way found has its top 0.34 eV over the start. That is only an upper bound, and has no rate, since the band lies well over its true edge at this k-point. That way is lower than any hop that was found at this charge, so in r²SCAN it would probably ionise first.", "hops": [{"hop": "the O about it rearrange, while its electrons stay on the same metal", "saddles_on_the_way": 3, "film's_change": {"furthest_move": "O by 2.60 Å", "move_over_0.5_Å": "9 O, 2 Zn, 3 In and 1 Al", "bonds_broken": "7 In–O, 1 Al–O and 5 Zn–O", "bonds_made": "6 In–O, 1 Al–O and 2 Zn–O"}, "saddle": {"its_unstable_mode_moves_most": "O", "moving_O's_metals": "Al at 1.84 Å (5 O), In at 2.05 Å (5 O), In at 2.15 Å (3 O)", "atoms_within_3.5_Å_of_the_moving_O_xyz": "O 0.00 0.00 0.00; Al -1.38 1.15 0.40; In -0.79 -1.82 0.51; In 2.08 0.45 0.26; O -0.09 2.50 0.28; O -2.44 -0.41 0.72; Zn -1.35 -0.04 -2.27; O 2.34 -0.97 -1.35; O -2.31 1.35 -1.19; O 0.12 1.05 -2.86; O 0.15 -1.87 2.47; O 2.18 1.60 -1.58; Al 1.80 0.14 -2.66; O 0.72 -3.19 -0.31; O -1.99 1.78 1.95; O -1.37 -1.97 -2.37; In 0.45 2.99 -1.67; In 0.37 0.06 3.46", "imaginary_wavenumber_cm⁻¹": 94}, "end": {"trapped_electrons": {"of_the_highest_filled_level": "In with 3 O has 25% (and gains 0.81 e), Zn with 3 O has 10% (and gains 0.19 e), In with 5 O has 6% (and gains 0.17 e)", "closest_of_those_metals": "Zn–In at 2.89 Å, against 2.95 in the perfect film"}, "metals_about_the_emptied_site": "In3Zn"}, "end_over_the_start_eV": {"r²SCAN": 0.41, "HSE06": 0.5, "DD-PBE0": 0.5, "HISS": 0.55, "HSE06, relaxed": 0.53}, "barrier_eV": {"r²SCAN": 1.1, "HSE06": 1.13, "DD-PBE0": 1.13, "HISS": 1.12, "HSE06, relaxed": 1.15}, "barrier's_range_across_methods": {"eV": 0.05, "percent_of_their_mean": 4}, "zero-point_change_eV": 0.03, "rates": {"100 °C": {"prefactor_THz": 7.9, "log10_of_the_rate_per_second": {"HSE06": -2.3, "DD-PBE0": -2.4, "HISS": -2.3, "HSE06, relaxed": -2.6}, "range_in_decades": 0.3}, "250 °C": {"prefactor_THz": 9.2, "log10_of_the_rate_per_second": {"HSE06": 2.1, "DD-PBE0": 2.0, "HISS": 2.1, "HSE06, relaxed": 1.9}, "range_in_decades": 0.2}, "400 °C": {"prefactor_THz": 9.8, "log10_of_the_rate_per_second": {"HSE06": 4.5, "DD-PBE0": 4.5, "HISS": 4.6, "HSE06, relaxed": 4.4}, "range_in_decades": 0.2}}, "notes": ["At the saddle, in r²SCAN, the highest filled level lies over the conduction edge or within 0.3 eV of it, so in a larger cell the band may take its electrons."]}]}], "note_on_the_runs": "A run of rough relaxations has up to four, with the time of all and the steps of the longest.", "run_times": ["rough r²SCAN relaxations of a search, in our DFT code, 12 runs (153 atoms): 182 to 1,927 s each on 4 vCPUs (AMD EPYC, Intel Xeon).", "rough r²SCAN bands, with their saddles and descents, in our DFT code, 73 runs (153 atoms): 98 to 4,017 s each on 4 vCPUs (AMD EPYC, Intel Xeon).", "r²SCAN saddle search and single point, in our DFT code, 5 runs (153 atoms): 274 to 870 s each on 8 vCPUs (AMD EPYC, Intel Xeon).", "single points in HSE06, DD-PBE0, HISS, with the search for lower states, in our DFT code, 8 runs (153 atoms): 36 to 89 s each on one H100.", "HSE06 saddle search and single point, in our DFT code, 3 runs (153 atoms): 29 to 48 s each on one H100.", "r²SCAN relaxation and single point, in our DFT code, 4 runs (153 atoms): 168 to 514 s each on 8 vCPUs (AMD EPYC, Intel Xeon).", "HSE06 relaxation and single point, in our DFT code, 4 runs (153 atoms): 21 to 32 s each on one H100.", "the whole cell's rough r²SCAN force constants, by finite differences, in our DFT code, 6 runs (153 atoms): 140 to 208 s each on one H100.", "single points in r²SCAN, HSE06, DD-PBE0, HISS, with the search for lower states, in our DFT code, 2 runs (153 atoms): 37 to 54 s each on one H100."]}